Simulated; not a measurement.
{"formula": "Y2Cu3In5", "space_group": "Ibam", "property": "plasma frequency and Fermi velocity", "method": {"name": "r²SCAN", "program": "The DFT code and BoltzTraP2 26.3.1", "known_error": "In our tests on 28 metals, its plasma frequencies missed the measured ones by 13% in the median and were mostly too high, most of all in the magnets Fe and FeSn, at 1.7 and 2.6 times the measured."}, "notes": ["BoltzTraP2 interpolated the bands from 1619 irreducible k-points. The sums over the Fermi surface are at 300 K, without spin–orbit coupling. The plasma frequency is Drude's, unscreened. All electrons are taken to have one mean free path λ, which isn't calculated. Correlations that make electrons heavier are left out."], "values": {"plasma_frequency_eV": 4.1, "rms_fermi_velocity_1e5_m_per_s": 6.0, "resistivity_times_mean_free_path_1e-16_ohm_m2": 19.2, "lowest_plasma_frequency_eV": 3.95, "highest_plasma_frequency_eV": 4.36, "resistivity_times_mean_free_path_along_best_axis_1e-16_ohm_m2": 17.4, "resistivity_times_mean_free_path_along_worst_axis_1e-16_ohm_m2": 20.3}, "structure": {"cell": {"a": 11.092, "b": 12.324, "c": 6.202}, "sites": [["Y", "8j", 0.2406, 0.3612, 0], ["Cu", "4a", 0, 0, 0.25], ["Cu", "8j", 0.125, 0.6323, 0], ["In", "4b", 0.5, 0, 0.25], ["In", "8g", 0, 0.2401, 0.25], ["In", "8j", 0.155, 0.0976, 0]], "relaxed_in": "r²SCAN", "starting_structure": "a guess, made by putting other elements into a known structure and scaling its cell"}, "ground_state": {"method": "r²SCAN", "program": "dft", "energy_above_hull_meV_per_atom": 75, "magnetic_order": "none"}, "notes_on_the_results": {"notes": ["The plasma frequency is 4.36 eV along c, 3.98 along b and 3.95 along a, with a root mean square of 4.10. On their own k-mesh, these sums have 0.38 states per eV and atom at the Fermi level.", "The resistivity times λ is 17.4 × 10⁻¹⁶ Ω m² along c, 20.2 along b and 20.3 along a, with a harmonic mean of 19.2."]}, "run_times": {"this_property": ["r²SCAN single point with band energies, 10 runs (20 atoms, 144 k-points): from 18 s (bands at 38 k-points) to 4.1 min (bands at 810 k-points) on 16 vCPUs (Intel Xeon), summing to 20 min.", "BoltzTraP2, band interpolation and Boltzmann transport, 5 runs (20 atoms): from 3 s (9 bands, 38 irreducible k-points) to 17 s (10 bands, 1,619 irreducible k-points) on 4 vCPUs (Intel Xeon), summing to 39 s.", "Together these used 5.4 vCPU-hours."]}}